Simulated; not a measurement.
{"series": "Adsorption of the compounds MCl4 on Si(111), with one CH₃ on each top Si atom", "what_changes": "the central atom M", "about": "These values are gathered from the members' own records, and the series may have further members that aren't given here. A pair of members is compared in the methods that have both. The methods disagree on it if two put it in opposite orders, each by more than any stated margin, and it's otherwise too close to tell if one is within that margin. Signs are counted likewise. A percentage is null where the mean size is within the margin. Agreement between methods doesn't show that they're right.", "quantities": [{"quantity": "adsorption energy, in eV", "methods_and_checks": ["Plane-wave PAW DFT, with one adsorbate in a periodic slab's cell. A learned potential proposed the poses, r²SCAN+rVV10 relaxed the best, and the other functionals took its lowest structure, which they relaxed again on metals and left as it was elsewhere, so another form may be lower in them. Each value is for the lowest structure found in which the adsorbate stays whole, counted from the clean slab and the free adsorbate, and is negative for binding. A member that reacted in every start, or in effect in its lowest structure, is missing. Reactions weren't searched for and no barrier was calculated, so a member with no remark on a lower product may be only metastable too. Members can also differ in their cell, as each one's coverage shows, and unlike surfaces in their slab's thickness and in how fully they're ended."], "members": [{"member": "SiCl4", "note": "0.9 per nm²; no bond to the surface; its class is unchecked against measurements", "r²SCAN+rVV10": -0.32, "rev-vdW-DF2": -0.29, "RPBE-D3": -0.3, "HSE06-D3": -0.37, "ωB97M-V": -0.37}, {"member": "ZrCl4", "note": "0.9 per nm²; no bond to the surface; its class is unchecked against measurements", "r²SCAN+rVV10": -0.39, "rev-vdW-DF2": -0.34, "RPBE-D3": -0.37, "HSE06-D3": -0.48, "ωB97M-V": -0.44}, {"member": "HfCl4", "note": "0.9 per nm²; no bond to the surface; its class is unchecked against measurements", "r²SCAN+rVV10": -0.39, "rev-vdW-DF2": -0.33, "RPBE-D3": -0.36, "HSE06-D3": -0.47, "ωB97M-V": -0.44}], "agreement": {"margin": 0.05, "all methods": {"on_each_member's_sign": {"agree": 3, "disagree": 0}, "on_each_pair's_order": {"agree": 0, "disagree": 0, "too_close_to_tell": 3}}, "rev-vdW-DF2 against r²SCAN+rVV10": {"on_each_member's_sign": {"agree": 3, "disagree": 0}, "on_each_pair's_order": {"agree": 0, "disagree": 0, "too_close_to_tell": 3}, "mean_difference": 0.0467, "mean_absolute_difference_as_percent_of_the_mean_size": 12.7, "mean_absolute_difference_in_changes_between_members_as_percent_of_their_mean_size": null}, "RPBE-D3 against r²SCAN+rVV10": {"on_each_member's_sign": {"agree": 3, "disagree": 0}, "on_each_pair's_order": {"agree": 2, "disagree": 0, "too_close_to_tell": 1}, "mean_difference": 0.0233, "mean_absolute_difference_as_percent_of_the_mean_size": 6.4, "mean_absolute_difference_in_changes_between_members_as_percent_of_their_mean_size": null}, "HSE06-D3 against r²SCAN+rVV10": {"on_each_member's_sign": {"agree": 3, "disagree": 0}, "on_each_pair's_order": {"agree": 2, "disagree": 0, "too_close_to_tell": 1}, "mean_difference": -0.0733, "mean_absolute_difference_as_percent_of_the_mean_size": 20.0, "mean_absolute_difference_in_changes_between_members_as_percent_of_their_mean_size": null}, "ωB97M-V against r²SCAN+rVV10": {"on_each_member's_sign": {"agree": 3, "disagree": 0}, "on_each_pair's_order": {"agree": 2, "disagree": 0, "too_close_to_tell": 1}, "mean_difference": -0.05, "mean_absolute_difference_as_percent_of_the_mean_size": 13.6, "mean_absolute_difference_in_changes_between_members_as_percent_of_their_mean_size": null}}}]}